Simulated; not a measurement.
{"property": "how strain changes a point defect's energies", "host": "silicon", "formula": "Si", "defect": "Mg on a site of Si", "symbol": "Mg_Si", "method": "Plane-wave PAW DFT, in a supercell of 256 sites with one k-point away from Γ, Gaussian smearing of 0.01 eV and no symmetry, at 0 K and without vibrations, dispersion or spin–orbit coupling. Each charge starts from its own lowest site, structure and spin, which a search of many sites, rebonded shapes and random moves had found in r²SCAN and HSE06, without strain. Other low shapes or spins were tried again here, and any that came lower was taken. HSE06 relaxed the atoms to 0.005 eV/Å without strain, and to 0.01 at each strain of the series. DD-r²SCAN and r²SCAN each moved the atoms again, without strain. Each method has its own lattice and elastic constants, and its cutoff's middle is 390 eV in HSE06, 450 eV in DD-r²SCAN and 450 eV in r²SCAN. DD-r²SCAN is a dielectric-dependent global hybrid on r²SCAN, whose 8.5% of exact exchange is the inverse of r²SCAN's optical permittivity. G₀W₀ gives only the slope of the host's gap, on r²SCAN's orbitals and lattice and among 6×6×6 k-points, and warned that its gap or screening isn't converged. Each relaxed cell was searched for lower electronic states, with an open shell's net spin held. A strained one starts from the unstrained structure and magnetic order, so another form may come lower under strain. Dipoles come from the stress less the perfect supercell's, averaged over the defect's own symmetry. Charged formation energies have Kumagai and Oba's correction, with r²SCAN's static permittivity and its slope in the strain. Their dipoles take the band edge's own slope, in place of the program's estimated offset.", "known_error": "Against measurements, and as a share of their mean size, HSE06 missed the volumes of 12 dopants in Si, Ge, GaAs and diamond by 20% on average, the pressure shifts of 16 levels in Si, Ge, GaAs and InP by 19%, and the traceless dipoles of 6 defects in Si and diamond by 26%, with every clear sign right. Most of those levels' shifts are largely the band's own. No other host was checked, and so no oxide or nitride.", "definitions": "Strain and stress are positive in tension. The conventional cell's a lies along x and its b in the plane of x and y, and tensors are listed as xx, yy, zz, yz, xz and xy. The elastic dipole is minus the formation energy's slope in the strain, with the atoms' chemical potentials fixed. The relaxation volume is that energy's slope in the pressure, where 1 Å³ is 6.24 meV/GPa. It's the crystal's change of volume at a fixed number of sites. An atom's listed neighbours are only its nearest, and may leave out bonds that are over about a tenth longer. A charged defect's values depend on where its electrons go, and have the Fermi level tied to the valence band's top unless they name the conduction band. Where a strain splits either edge, dipoles and slopes take its mean, while the series takes the highest valence state and the lowest conduction one. Under biaxial strain the crystal is a film on the named plane with a free face, and under uniaxial stress a bar along the named direction with free sides, both by linear elasticity. Planes or directions that are alike in HSE06 are listed apart where another method tells them apart. They may be alike only by chance. Otherwise that method's state has less symmetry, or a slight distortion was averaged away in HSE06, and then which of them is singled out is arbitrary. Slopes are for the printed orientation under each equivalent plane or direction. The series takes at each sign the one that lowers the energy most, as if the defect could turn. Each charge is oriented and turned by itself, so the difference of two charges' printed slopes needn't be a level's.", "notes": ["At the charge +1: Another spin lay close in the search, so the spin is uncertain.", "In DD-r²SCAN and r²SCAN the dipole of the charge 0 has other axes than in HSE06, so that state has turned or taken another distortion.", "At a biaxial strain of +1% in HSE06, the charge 0 may have changed its form, as its energy is 16 meV lower than the stresses account for."], "host_crystal": {"space_group": "Fd-3m", "a_b_c_Å": {"HSE06": [5.439, 5.439, 5.439], "DD-r²SCAN": [5.438, 5.438, 5.438], "r²SCAN": [5.444, 5.444, 5.444]}, "volume_per_atom_Å3": {"HSE06": 20.11, "DD-r²SCAN": 20.1, "r²SCAN": 20.17}, "bulk_modulus_GPa": {"HSE06": 98, "DD-r²SCAN": 99, "r²SCAN": 97}, "elastic_constants_in_HSE06_GPa": {"C11": 169, "C12": 63, "C44": 81}, "band_gap_eV": {"HSE06": 1.14, "DD-r²SCAN": 1.13, "r²SCAN": 0.77}, "gap_under_pressure_meV_per_GPa": {"HSE06": -17.8, "DD-r²SCAN": -17.0, "r²SCAN": -17.7, "G₀W₀": -15.4}, "dipole_to_add_per_unit_charge_for_the_conduction_band_in_HSE06_eV": [-1.7, -1.7, -1.7, 0.0, 0.0, 0.0]}, "states": [{"charge": 1, "net_spin_μB": 3, "structure_in_HSE06": {"point_group_within_0.04_Å": "-43m", "in_words": "One Mg has 4 Si at 2.61 Å, and lies on a site of Si, which in the perfect crystal has 4 neighbours at a mean 2.35 Å. The largest moments, in μB, are 0.31 on Mg, 0.31 on Si, 0.31 on Si and 0.31 on Si.", "nearest_atoms_Å": ["Mg 0.00 0.00 0.00", "Si -1.51 -1.51 -1.51", "Si 1.51 1.51 -1.51", "Si 1.51 -1.51 1.51", "Si -1.51 1.51 1.51"]}, "Bader_charges_and_volumes_in_HSE06": "Mg +1.41 e and 8.7 Å³", "elastic_dipole_eV": {"HSE06": [7.7, 7.7, 7.7, 0.0, 0.0, 0.0], "DD-r²SCAN": [7.7, 7.7, 7.7, 0.0, 0.0, 0.0], "r²SCAN": [7.4, 7.4, 7.4, 0.0, 0.0, 0.0]}, "relaxation_volume_Å3": {"HSE06": 12.6, "DD-r²SCAN": 12.4, "r²SCAN": 12.3}, "relaxation_volume_with_the_Fermi_level_at_the_conduction_band_Å3": {"HSE06": 9.7, "DD-r²SCAN": 9.7, "r²SCAN": 9.4}, "slopes_of_the_formation_energy": {"meV_per_%_of_biaxial_strain": {"(0 0 1), (0 1 0), (1 0 0)": {"HSE06": -97, "DD-r²SCAN": -97, "r²SCAN": -94}}, "meV_per_%_of_strain_under_uniaxial_stress": {"[1 1 0], [1 -1 0], [1 0 -1], [0 1 1], [1 0 1], [0 1 -1]": {"HSE06": -45, "DD-r²SCAN": -45, "r²SCAN": -44}}}}, {"charge": 0, "net_spin_μB": 2, "structure_in_HSE06": {"point_group_within_0.04_Å": "3m", "in_words": "One Mg has 4 Si at 2.49 to 2.61 Å, and lies on a site of Si, which in the perfect crystal has 4 neighbours at a mean 2.35 Å. The largest moments, in μB, are 0.29 on Si, 0.28 on Si, 0.27 on Si and 0.20 on Mg.", "nearest_atoms_Å": ["Mg 0.00 0.00 0.00", "Si 1.44 1.44 -1.43", "Si -1.53 -1.53 -1.44", "Si 1.45 -1.53 1.53", "Si -1.53 1.45 1.53"]}, "Bader_charges_and_volumes_in_HSE06": "Mg +1.44 e and 8.0 Å³", "elastic_dipole_eV": {"DD-r²SCAN": [0.0, 0.0], "r²SCAN": [0.0, 0.0]}, "relaxation_volume_Å3": {"HSE06": 11.7, "DD-r²SCAN": 11.6, "r²SCAN": 11.6}, "slopes_of_the_formation_energy": {"meV_per_%_of_biaxial_strain": {"(0 0 1)": {"HSE06": -90, "DD-r²SCAN": -121, "r²SCAN": -117}, "(0 1 0), (1 0 0)": {"HSE06": -90, "DD-r²SCAN": -76, "r²SCAN": -74}}, "meV_per_%_of_strain_under_uniaxial_stress": {"[1 1 0]": {"HSE06": -67, "DD-r²SCAN": -91, "r²SCAN": -90}, "[1 -1 0]": {"HSE06": -17, "DD-r²SCAN": -22, "r²SCAN": -20}, "[1 0 -1], [0 1 -1]": {"HSE06": -67, "DD-r²SCAN": -36, "r²SCAN": -35}, "[0 1 1], [1 0 1]": {"HSE06": -17, "DD-r²SCAN": -36, "r²SCAN": -35}}}}, {"charge": -1, "net_spin_μB": 1, "structure_in_HSE06": {"point_group_within_0.04_Å": "3m", "in_words": "One Mg has 3 Si at 2.50 Å and 1 Si at 2.65 Å, and lies on a site of Si, which in the perfect crystal has 4 neighbours at a mean 2.35 Å. The largest moments, in μB, are 0.36 on Si and 0.10 on Mg.", "nearest_atoms_Å": ["Mg 0.00 0.00 0.00", "Si 1.49 1.42 1.42", "Si -1.42 1.42 -1.49", "Si -1.42 -1.49 1.42", "Si 1.53 -1.53 -1.53"]}, "Bader_charges_and_volumes_in_HSE06": "Mg +1.48 e and 7.3 Å³", "elastic_dipole_eV": {"HSE06": [6.8, 6.8, 6.8], "DD-r²SCAN": [6.9, 6.9, 6.9], "r²SCAN": [6.7, 6.7, 6.7]}, "relaxation_volume_Å3": {"HSE06": 11.1, "DD-r²SCAN": 11.1, "r²SCAN": 11.0}, "relaxation_volume_with_the_Fermi_level_at_the_conduction_band_Å3": {"HSE06": 14.0, "DD-r²SCAN": 13.9, "r²SCAN": 13.9}, "slopes_of_the_formation_energy": {"meV_per_%_of_biaxial_strain": {"(0 0 1), (0 1 0), (1 0 0)": {"HSE06": -86, "DD-r²SCAN": -87, "r²SCAN": -84}}, "meV_per_%_of_strain_under_uniaxial_stress": {"[1 1 0], [1 0 1], [0 1 -1]": {"HSE06": -64, "DD-r²SCAN": -65, "r²SCAN": -64}, "[1 -1 0], [1 0 -1], [0 1 1]": {"HSE06": -16, "DD-r²SCAN": -16, "r²SCAN": -15}}}}, {"charge": -2, "net_spin_μB": 0, "structure_in_HSE06": {"point_group_within_0.04_Å": "-43m", "in_words": "One Mg has 4 Si at 2.50 Å, and lies on a site of Si, which in the perfect crystal has 4 neighbours at a mean 2.35 Å.", "nearest_atoms_Å": ["Mg 0.00 0.00 0.00", "Si -1.44 -1.44 1.44", "Si -1.44 1.44 -1.44", "Si 1.44 1.44 1.44", "Si 1.44 -1.44 -1.44"]}, "Bader_charges_and_volumes_in_HSE06": "Mg +1.50 e and 6.8 Å³", "elastic_dipole_eV": {"HSE06": [6.6, 6.6, 6.6, 0.0, 0.0, 0.0], "DD-r²SCAN": [6.6, 6.6, 6.6, 0.0, 0.0, 0.0], "r²SCAN": [6.4, 6.4, 6.4, 0.0, 0.0, 0.0]}, "relaxation_volume_Å3": {"HSE06": 10.7, "DD-r²SCAN": 10.7, "r²SCAN": 10.6}, "relaxation_volume_with_the_Fermi_level_at_the_conduction_band_Å3": {"HSE06": 16.4, "DD-r²SCAN": 16.2, "r²SCAN": 16.3}, "slopes_of_the_formation_energy": {"meV_per_%_of_biaxial_strain": {"(0 0 1), (0 1 0), (1 0 0)": {"HSE06": -83, "DD-r²SCAN": -84, "r²SCAN": -81}}, "meV_per_%_of_strain_under_uniaxial_stress": {"[1 1 0], [1 -1 0], [1 0 -1], [0 1 1], [1 0 1], [0 1 -1]": {"HSE06": -39, "DD-r²SCAN": -39, "r²SCAN": -38}}}}], "levels": [{"transition": "(+1/0)", "above_the_valence_band_eV": {"HSE06": 0.22, "DD-r²SCAN": 0.2, "r²SCAN": 0.05}, "growth_of_its_distance_from_the_valence_band_meV_per_GPa": {"HSE06": -6, "DD-r²SCAN": -5, "r²SCAN": -5}, "growth_of_its_distance_from_the_conduction_band_meV_per_GPa": {"HSE06": -12, "DD-r²SCAN": -12, "r²SCAN": -13}}, {"transition": "(0/-1)", "above_the_valence_band_eV": {"HSE06": 0.47, "DD-r²SCAN": 0.46, "r²SCAN": 0.31}, "growth_of_its_distance_from_the_valence_band_meV_per_GPa": {"HSE06": -3, "DD-r²SCAN": -3, "r²SCAN": -3}, "growth_of_its_distance_from_the_conduction_band_meV_per_GPa": {"HSE06": -14, "DD-r²SCAN": -14, "r²SCAN": -14}}, {"transition": "(-1/-2)", "above_the_valence_band_eV": {"HSE06": 0.79, "DD-r²SCAN": 0.77, "r²SCAN": 0.59}, "growth_of_its_distance_from_the_valence_band_meV_per_GPa": {"HSE06": -3, "DD-r²SCAN": -3, "r²SCAN": -2}, "growth_of_its_distance_from_the_conduction_band_meV_per_GPa": {"HSE06": -15, "DD-r²SCAN": -14, "r²SCAN": -15}}], "agreement_of_the_methods": "Each of the defect's volumes and slopes has 3 methods. Of the 24 that aren't close to zero, they agree on every sign, and their range is a median 3% of the largest size. They agree on the order of the charges' volumes. With r²SCAN in a supercell of 512 sites with its own shape and k-point, the relaxation volume of the charge +1 is 12.0 Å³ against 12.3, which differs by 1% of the host's volume per atom. Its dipole's components change by up to 0.2 eV and its principal values by 0.2, of at most 7.4. With r²SCAN in a supercell of 512 sites with its own shape and k-point, the relaxation volume of the charge 0 is 11.3 Å³ against 11.6, which differs by 1% of the host's volume per atom. Its dipole's components change by up to 2.4 eV and its principal values by 0.9, of at most 11.1, so its shape and the slopes that follow from it aren't settled. With r²SCAN in a supercell of 512 sites with its own shape and k-point, the relaxation volume of the charge -1 is 10.9 Å³ against 11.0, which differs by 1% of the host's volume per atom. Its dipole's components change by up to 0.7 eV and its principal values by 0.2, of at most 9.0. With r²SCAN in a supercell of 512 sites with its own shape and k-point, the relaxation volume of the charge -2 is 10.5 Å³ against 10.6, which differs by 1% of the host's volume per atom. Its dipole's components change by up to 0.1 eV and its principal values by 0.1, of at most 6.4.", "series_in_HSE06": {"hydrostatic_pressure": {"volume_change_%": [-1.5, 0.0, 1.5], "pressure_GPa": [1.52, 0.0, -1.42], "band_gap_eV": [1.109, 1.136, 1.162], "charge_+1": {"change_in_formation_energy_meV": [115, 0, -115], "the_same_at_the_conduction_band_meV": [88, 0, -89], "mean_distance_from_Mg_to_its_4_nearest_Si_Å": [2.599, 2.614, 2.629]}, "charge_0": {"change_in_formation_energy_meV": [107, 0, -108], "mean_distance_from_Mg_to_its_4_nearest_Si_Å": [2.559, 2.574, 2.589]}, "charge_-1": {"change_in_formation_energy_meV": [102, 0, -103], "mean_distance_from_Mg_to_its_4_nearest_Si_Å": [2.524, 2.538, 2.553]}, "charge_-2": {"change_in_formation_energy_meV": [98, 0, -100], "mean_distance_from_Mg_to_its_4_nearest_Si_Å": [2.487, 2.5, 2.512]}, "(+1/0)_above_the_valence_band_eV": [0.215, 0.223, 0.231], "(0/-1)_above_the_valence_band_eV": [0.464, 0.47, 0.474], "(-1/-2)_above_the_valence_band_eV": [0.782, 0.786, 0.789]}, "biaxial_strain_on_(0 0 1)_unless_another_is_named": {"strain_%": [-2.0, -1.0, 0.0, 1.0, 2.0], "stress_GPa": [-3.92, -1.9, 0.0, 1.8, 3.49], "volume_change_per_unit_strain": 1.26, "band_gap_eV": [0.89, 1.015, 1.136, 0.965, 0.799], "rise_of_the_valence_top_beyond_its_mean_slope_meV": [97, 46, 0, 86, 169], "what_spin–orbit_coupling_would_add_to_that_rise_meV": [0, 0, 0, -14, -16], "charge_+1": {"change_in_formation_energy_meV": [247, 132, 0, -21, -62], "the_same_at_the_conduction_band_meV": [1, 11, 0, -192, -400], "mean_distance_from_Mg_to_its_4_nearest_Si_Å": [2.587, 2.6, 2.614, 2.628, 2.642]}, "charge_0": {"change_in_formation_energy_meV": [53, 54, 0, -128, -264], "mean_distance_from_Mg_to_its_4_nearest_Si_Å": [2.539, 2.559, 2.574, 2.588, 2.6]}, "charge_-1": {"change_in_formation_energy_meV": [6, 24, 0, -185, -389], "mean_distance_from_Mg_to_its_4_nearest_Si_Å": [2.509, 2.525, 2.538, 2.55, 2.559]}, "charge_-2": {"change_in_formation_energy_meV": [-48, -14, 0, -259, -523], "mean_distance_from_Mg_to_its_4_nearest_Si_Å": [2.479, 2.489, 2.5, 2.51, 2.522]}, "(+1/0)_above_the_valence_band_eV": [0.029, 0.145, 0.223, 0.116, 0.021], "(0/-1)_above_the_valence_band_eV": [0.422, 0.44, 0.47, 0.413, 0.345], "(-1/-2)_above_the_valence_band_eV": [0.732, 0.748, 0.786, 0.711, 0.651]}, "uniaxial_stress_along_[1 1 0]_unless_another_is_named": {"strain_%": [-1.0, 0.0, 1.0], "stress_GPa": [-1.76, 0.0, 1.7], "volume_change_per_unit_strain": 0.59, "band_gap_eV": [1.027, 1.136, 1.048], "rise_of_the_valence_top_beyond_its_mean_slope_meV": [74, 0, 40], "what_spin–orbit_coupling_would_add_to_that_rise_meV": [-13, 0, -5], "charge_+1": {"change_in_formation_energy_meV": [113, 0, -11], "the_same_at_the_conduction_band_meV": [4, 0, -99], "mean_distance_from_Mg_to_its_4_nearest_Si_Å": [2.608, 2.614, 2.621]}, "charge_0": {"direction": ["[1 -1 0]", null, "[1 1 0]"], "change_in_formation_energy_meV": [10, 0, -94], "mean_distance_from_Mg_to_its_4_nearest_Si_Å": [2.568, 2.574, 2.58]}, "charge_-1": {"direction": ["[1 -1 0]", null, "[1 1 0]"], "change_in_formation_energy_meV": [-72, 0, -106], "mean_distance_from_Mg_to_its_4_nearest_Si_Å": [2.531, 2.538, 2.544]}, "charge_-2": {"change_in_formation_energy_meV": [-112, 0, -121], "mean_distance_from_Mg_to_its_4_nearest_Si_Å": [2.495, 2.5, 2.505]}, "(+1/0)_above_the_valence_band_eV": [0.119, 0.223, 0.14], "(0/-1)_above_the_valence_band_eV": [0.389, 0.47, 0.458], "(-1/-2)_above_the_valence_band_eV": [0.745, 0.786, 0.771]}}, "run_times": ["r²SCAN relaxation and search for lower states of the perfect supercell, in the DFT code (256 atoms): 158 s on 16 vCPUs (AMD EPYC).", "r²SCAN relaxation, in the DFT code, 2 runs (256 atoms): 258 to 482 s each on 8 vCPUs (AMD EPYC).", "HSE06 relaxation and search for lower states of the perfect supercell, in the DFT code (256 atoms): 30 s on one H200.", "HSE06 relaxation, in the DFT code, 2 runs (256 atoms): 21 to 29 s each on one H200.", "HSE06 relaxation and search for lower states, in the DFT code, 5 runs (256 atoms): 38 to 60 s each on one H200.", "HSE06 relaxations and searches for lower states under strain of the perfect supercell, in the DFT code, 2 runs (256 atoms): 59 to 105 s each on one H100.", "HSE06 relaxations and searches for lower states under strain of the perfect supercell, in the DFT code, 2 runs (256 atoms): 61 to 65 s each on one H200.", "HSE06 relaxations and searches for lower states under strain, in the DFT code, 4 runs (256 atoms): 241 to 320 s each on one H200.", "DD-r²SCAN relaxation and search for lower states of the perfect supercell, in the DFT code (256 atoms): 47 s on one H200.", "DD-r²SCAN relaxation and search for lower states, in the DFT code, 3 runs (256 atoms): 58 to 133 s each on one H200.", "DD-r²SCAN relaxation and search for lower states, in the DFT code (256 atoms): 51 s on one H100.", "r²SCAN relaxation and search for lower states, in the DFT code, 4 runs (256 atoms): 193 to 859 s each on 16 vCPUs (AMD EPYC).", "r²SCAN relaxation and search for lower states of the perfect supercell, in the DFT code (512 atoms): 308 s on 32 vCPUs (AMD EPYC).", "r²SCAN relaxation and search for lower states, in the DFT code, 4 runs (512 atoms): 451 to 1,907 s each on 32 vCPUs (AMD EPYC, Intel Xeon)."]}